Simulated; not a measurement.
{"formula": "Ra2ZrSe4", "space_group": "I4/mmm", "property": "band gap", "method": {"name": "HSE06, without phonons or spin–orbit coupling, but for the values that name the coupling", "program": "dft", "known_error": "In our tests on 150 semiconductors to which it gave 1 to 4 eV, HSE06 missed the measured gap by 0.3 eV on average, and was up to about 1 eV too narrow in ionic ones."}, "notes": ["The change that spin–orbit coupling makes to the gap is from HSE06 made self-consistent with it.", "In our tests on 16 gaps under 4 eV, HSE06 with the coupling was 0.2 eV narrower than measured on average, and it can be 1 eV narrower in an ionic crystal.", "Coordinates of k are in the reciprocal axes of the conventional cell.", "The remaining notes are on the crystal's structure and ground state.", "Nearly all the compounds of Ra from which the hull is built are copies of like elements' compounds, so a missing competing phase is likelier than usual."], "values": {"band_gap_eV": 1.05, "gap_type": "indirect", "valence_top_at": "zone-boundary point k = (0.5, 0.5, 0)", "conduction_bottom_at": "Γ", "least_direct_gap_eV": 1.12, "least_direct_gap_at": "Γ", "band_gap_with_spin_orbit_eV": 0.94, "gap_type_with_spin_orbit": "direct, or nearly so", "least_direct_gap_with_spin_orbit_eV": 0.94}, "structure": {"cell": {"a": 5.201, "c": 16.778}, "sites": [["Ra", "4e", 0, 0, 0.3582], ["Zr", "2a", 0, 0, 0], ["Se", "4c", 0, 0.5, 0], ["Se", "4e", 0, 0, 0.1622]], "relaxed_in": "r²SCAN+rVV10", "starting_structure": "a guess, made by putting other elements into another crystal's structure, with its cell estimated from like compounds, by learned potentials and a fit to DFT's volumes"}, "ground_state": {"method": "r²SCAN+rVV10", "program": "dft", "energy_above_hull_meV_per_atom": 0, "band_gap_eV": 0.7, "band_gap_with_spin_orbit_eV": 0.61, "magnetic_order": "none"}, "run_times": {"this_property": ["HSE06 single point with band energies (7 atoms, 75 k-points, bands at 7 k-points): 26 s on 32 vCPUs (Intel Xeon).", "HSE06 single point with band energies (7 atoms, 25 k-points, bands at 1 k-point): 14 s on 16 vCPUs (Intel Xeon).", "HSE06+SOC single point with band energies (7 atoms, 25 k-points, bands at 1 k-point): 4.9 min on 32 vCPUs (Intel Xeon).", "Together these used 2.9 vCPU-hours."]}}